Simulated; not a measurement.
{"material": "Pnma PtSi(100) on P4/nmm PbBrF(001)", "family": "metals on semiconductors and insulators", "design": {"substrate": "PbBrF", "film": "PtSi", "fit": 1}, "method": "One abrupt interface between two stoichiometric slabs in vacuum, at 0 K, with the film strained to the substrate. Indices are on the axes of each space group's standard setting. Each crystal was relaxed beforehand in r²SCAN+rVV10 in VASP. The learned potential PET-MAD ranked its faces and endings, and with D3 chose the arrangement, and but for magnetic metals and some other magnets set the film's thinning and inner displacements and each slab's far face, which DFT holds as they are. r²SCAN+rVV10 in our DFT code (PAW, 480 eV, dipole correction) relaxed up to 6 Å on each side of the interface, and the same atoms of each slab alone, for up to three pairs of endings. The values are those of the pair with the highest work of separation less the cost of its two cuts, which is the potential's less what the bare slabs gain in DFT. Band edges are those of the unstrained bulk crystals in HSE06, plus any spin–orbit shift, lined up by the atoms' potentials in each slab's middle, and followed to the interface along any field there. The spin–orbit shifts of PbBrF are HSE06's own, on that build. They're how far the whole zone's edges move, against the mean potential, when the coupling is turned on.", "check_against_measurements": {"summary": "The barriers were compared with published measurements on 249 pairs, whatever face was measured and with a pair's two barriers related by its measured gap, and were 0.45 eV off for electrons and 0.53 for holes (root mean square), with the largest misses on wide gaps. Their differences between two substrates under one metal beat predicting none, though for electrons only narrowly without the gaps of over 5 eV, but those between two metals on one substrate didn't: they were 0.44 eV off against 0.38, though 70% of those measured at 0.2 eV or more had the right sign. The works were compared with those of 62 pairs, mostly from liquid drops on ceramics or glass and then raised by 28% (the median by which the solid metals' calculated surface energies exceed their liquids' measured surface tensions), and were 0.76 J/m² too high on average, most of all on nitrides, SiC and diamond, and their differences were worse than predicting none (1.04 against 0.54 J/m²). The dipole is unchecked. Where two metals' barriers were calculated to differ by 0.65 eV or more, the measured difference was typically a third of that, so a ranking of metals is the calculation's, and may not hold in real contacts. The 25 electron barriers that were calculated at 0.6 eV or less, with 1.5 eV or more for holes, were 0.5 eV too low on average. About a fifth of the library was added after this comparison: most of its magnets, ordered alloys and semimetals, every crystal of over 24 atoms, and those with Pr, Nd or a noble gas. Eleven electron barriers with those metals, seven of them Cr's, were then 0.77 eV off, or 0.43 without Cr on BN, which was 2.2 eV too low. Three more were stopped unfinished.", "properties": {"electron barrier": {"bar": "missed, with an error in a change of substrate of 0.63 eV, against a bar of 0.40 and 1.31 for predicting no change", "least_change_taken_as_resolved": "0.65 eV"}, "hole barrier": {"bar": "missed, with an error in a change of substrate of 0.80 eV, against a bar of 0.40 and 1.71 for predicting no change", "least_change_taken_as_resolved": "0.8 eV"}}, "failed": {"a barrier's change between two metals on one substrate": "an error of 0.44 eV, against a bar of 0.40 and 0.38 for predicting no change", "work of separation": "an error in a change of 1.04 J/m², against a bar of 0.45 and 0.54 for predicting no change"}}, "known_limit": "Against measurements of liquid metals on crystals with a gap, this method's works of separation did worse than predicting no change. They are those of ideal, clean faces, and can be many times the measured ones, above all on diamond, SiC and nitrides.", "warnings": ["Nothing tests how far the two crystals would react in time, or whether this interface could be grown. Other faces, endings or oxygen contents can give very different values."], "caution": "Some of these results are doubtful; see the notes after them.", "substrate": {"formula": "PbBrF", "space_group": "P4/nmm", "lattice_lengths_A": [4.174, 4.174, 7.55], "face": "(001)", "cells_in_the_ending": 1, "outer_planes_before_relaxing": "Br, Pb at 1.2 Å, F₂ at 2.6 Å", "on_the_relaxed_bare_face": "each element's outermost atom lies at a depth of 0.0 Å for Br, 1.3 Å for Pb and 2.7 Å for F", "hse06_gap_eV": 3.18, "r2scan_rvv10_gap_without_spin_orbit_coupling_eV": 2.93, "spin_orbit_coupling_included": true, "bare_ionisation_energy_eV": 7.6, "bare_electron_affinity_eV": 4.42}, "film": {"formula": "PtSi", "space_group": "Pnma", "lattice_lengths_A": [5.611, 3.606, 5.932], "face": "(100)", "cells_in_the_ending": 1, "outer_planes_before_relaxing": "Si, Pt₂ at 1.0 Å, Si at 2.0 Å, Si at 2.8 Å", "on_the_relaxed_bare_face": "each element's outermost atom lies at a depth of 0.0 Å for Si and 0.9 Å for Pt", "note": "The lattice lengths are the unstrained crystal's, and the bare levels the strained film's.", "bare_work_function_eV": 5.14}, "fit": "5 cells of PtSi(100) on 6 of PbBrF(001), with [001] along [110], in 104.5 Å² and 208 atoms; the film is strained by −0.5% and −1.8% in the plane and +1.4% along its normal", "values": {"electron_barrier_eV": 0.82, "hole_barrier_eV": 2.36, "work_of_separation_J_per_m2": 0.32, "shortest_distance_across_A": 2.48, "interface_dipole_eV": -0.1}, "standard_errors": {}, "definitions": {"electron_barrier_eV": "The substrate's conduction edge less the Fermi level.", "hole_barrier_eV": "The Fermi level less the substrate's valence edge.", "work_of_separation_J_per_m2": "The energy to part the interface into two relaxed slabs, with the film still strained.", "shortest_distance_across_A": "The shortest distance between an atom of the substrate and one of the film.", "interface_dipole_eV": "How far joining raises the film's levels against the substrate's, from where a common vacuum level puts them."}, "search": ["the learned potential PET-MAD, with D3's dispersion, relaxed 32 placings, and has a work of separation of 0.37 J/m² for this one", "PbBrF ends, before relaxing and in one cell of its face, in Br, Pb at 1.2 Å, F₂ at 2.6 Å", "PtSi ends, before relaxing and in one cell of its face, in Si, Pt₂ at 1.0 Å, Si at 2.0 Å, Si at 2.8 Å"], "other_endings": [], "bonding": "shortest distance across 2.48 Å (Si–Br, the film's atom first); contacts within 1.17 times their covalent radii and 0.7 Å of both atoms' shortest: Si–Br 2.9 per nm² at 2.48–2.69 Å", "structure": {"cell_A": [[4.174, 4.174, 0.0], [-12.523, 12.523, 0.0], [0.0, 0.0, 50.4]], "symbols": "Br Pb F F Pb Br Br Pb F F Pb Br Br Pb F F Pb Br Br Pb F F Pb Br Br Pb F F Pb Br Br Pb F F Pb Br Br Pb F F Pb Br Br Pb F F Pb Br Br Pb F F Pb Br Br Pb F F Pb Br Br Pb F F Pb Br Br Pb F F Pb Br Br Pb F F Pb Br Br Pb F F Pb Br Br Pb F F Pb Br Br Pb F F Pb Br Br Pb F F Pb Br Br Pb F F Pb Br Si Pt Pt Si Si Pt Pt Si Si Pt Pt Si Si Pt Pt Si Si Pt Pt Si Si Pt Pt Si Si Pt Pt Si Si Pt Pt Si Si Pt Pt Si Si Pt Pt Si Si Pt Pt Si Si Pt Pt Si Si Pt Pt Si Si Pt Pt Si Si Pt Pt Si Si Pt Pt Si Si Pt Pt Si Si Pt Pt Si Si Pt Pt Si Si Pt Pt Si Si Pt Pt Si Si Pt Pt Si Si Pt Pt Si Si Pt Pt Si Si Pt Pt Si", "substrate_atoms": 108, "positions_from_the_learned_potential_A": [[-6.26, 8.35, 7.05], [-8.35, 10.43, 8.32], [-8.35, 8.35, 9.79], [-6.26, 10.44, 9.79], [-6.26, 8.35, 11.25], [-8.35, 10.44, 12.46], [-6.26, 8.35, 14.72], [-8.35, 10.44, 15.91], [-8.35, 8.35, 17.36], [-6.26, 10.44, 17.36], [-6.26, 8.35, 18.81], [-8.35, 10.44, 20.01], [-6.26, 8.35, 22.27], [-8.45, 10.53, 23.4], [-4.19, 12.52, 24.85], [-6.25, 10.45, 24.85], [-6.24, 8.36, 26.13], [-8.14, 10.25, 27.72], [-6.26, 12.53, 7.05], [-8.35, 14.6, 8.32], [-8.35, 12.53, 9.79], [-10.43, 10.44, 9.79], [-6.26, 12.52, 11.25], [-8.35, 14.61, 12.46], [-6.26, 12.52, 14.72], [-8.35, 14.61, 15.91], [-8.35, 12.52, 17.36], [-10.44, 10.44, 17.36], [-6.26, 12.52, 18.81], [-8.35, 14.61, 20.01], [-6.26, 12.52, 22.27], [-8.39, 14.63, 23.64], [-8.27, 12.46, 24.97], [-10.37, 10.37, 24.97], [-6.2, 12.48, 26.22], [-8.3, 14.54, 27.65], [-2.08, 4.18, 7.05], [-4.18, 6.26, 8.32], [-4.17, 4.18, 9.79], [-2.08, 6.26, 9.79], [-2.09, 4.18, 11.25], [-4.17, 6.26, 12.46], [-2.09, 4.17, 14.72], [-4.17, 6.26, 15.91], [-4.17, 4.17, 17.36], [-2.09, 6.26, 17.36], [-2.09, 4.17, 18.81], [-4.17, 6.26, 20.01], [-2.09, 4.17, 22.27], [-4.09, 6.17, 23.4], [-0.06, 8.41, 24.97], [-2.14, 6.33, 24.97], [-2.22, 4.3, 27.01], [-4.36, 6.47, 27.71], [-2.08, 8.35, 7.05], [-4.18, 10.43, 8.32], [-4.17, 8.35, 9.79], [-6.26, 6.26, 9.79], [-2.09, 8.35, 11.25], [-4.17, 10.44, 12.46], [-2.09, 8.35, 14.72], [-4.17, 10.44, 15.91], [-4.17, 8.35, 17.36], [-6.26, 6.26, 17.36], [-2.09, 8.35, 18.81], [-4.17, 10.44, 20.01], [-2.09, 8.35, 22.27], [-4.18, 10.45, 23.27], [-4.16, 8.36, 24.85], [-2.09, 10.42, 24.85], [-2.14, 8.41, 26.23], [-4.2, 10.41, 27.62], [-10.43, 12.53, 7.05], [-0.0, 2.08, 8.32], [0.0, 0.0, 9.79], [-10.43, 14.61, 9.79], [-10.44, 12.52, 11.25], [-0.0, 2.09, 12.46], [-10.44, 12.52, 14.72], [-0.0, 2.09, 15.91], [0.0, 0.0, 17.36], [2.09, 2.09, 17.36], [-10.44, 12.52, 18.81], [-0.0, 2.09, 20.01], [-10.44, 12.52, 22.27], [-0.02, 2.08, 23.55], [4.09, 4.19, 25.01], [2.06, 2.15, 25.0], [-10.32, 12.4, 27.03], [-0.04, 2.06, 27.79], [2.09, 4.18, 7.05], [-0.0, 6.26, 8.32], [0.0, 4.18, 9.79], [-2.08, 2.09, 9.79], [2.09, 4.18, 11.25], [-0.0, 6.26, 12.46], [2.09, 4.17, 14.72], [-0.0, 6.26, 15.91], [-0.0, 4.17, 17.36], [-2.09, 2.09, 17.36], [2.09, 4.17, 18.81], [-0.0, 6.26, 20.01], [2.09, 4.17, 22.27], [0.02, 6.22, 23.63], [0.06, 4.15, 25.0], [2.1, 6.18, 25.0], [2.07, 4.17, 26.29], [-0.08, 6.31, 27.65], [-0.71, 3.92, 43.35], [-1.03, 6.11, 42.51], [-2.27, 2.36, 42.4], [-2.61, 4.52, 41.53], [0.69, 5.33, 40.69], [-1.52, 5.62, 39.63], [-1.87, 2.76, 39.55], [0.09, 7.22, 38.66], [-0.71, 3.91, 37.78], [-1.01, 6.11, 36.81], [1.85, 6.47, 36.74], [-2.62, 4.49, 35.77], [0.74, 5.36, 34.9], [-1.47, 5.67, 34.02], [-1.81, 2.8, 33.93], [0.13, 7.25, 32.9], [-0.77, 3.91, 32.01], [-1.06, 6.03, 31.1], [1.81, 6.5, 31.08], [-2.56, 4.45, 30.0], [-3.21, 6.43, 43.35], [-3.54, 8.61, 42.51], [-4.77, 4.87, 42.4], [-5.12, 7.02, 41.53], [-1.81, 7.83, 40.69], [-4.03, 8.12, 39.63], [-4.38, 5.26, 39.55], [-2.41, 9.73, 38.66], [-3.21, 6.42, 37.78], [-3.51, 8.61, 36.81], [-0.65, 8.97, 36.74], [-5.13, 7.0, 35.77], [-1.77, 7.88, 34.89], [-3.97, 8.18, 34.02], [-4.34, 5.32, 33.92], [-2.37, 9.77, 32.83], [-3.19, 6.34, 31.99], [-3.57, 8.5, 31.15], [-0.54, 8.87, 31.06], [-5.11, 6.87, 30.23], [-5.72, 8.93, 43.35], [-6.04, 11.12, 42.51], [-7.28, 7.37, 42.4], [-7.62, 9.53, 41.53], [-4.32, 10.33, 40.69], [-6.53, 10.63, 39.63], [-6.88, 7.77, 39.55], [-4.92, 12.23, 38.66], [-5.72, 8.92, 37.78], [-6.02, 11.12, 36.81], [-3.16, 11.48, 36.74], [-7.63, 9.5, 35.77], [-4.25, 10.38, 34.88], [-6.45, 10.66, 34.02], [-6.82, 7.82, 33.89], [-4.87, 12.27, 32.83], [-5.72, 8.92, 31.99], [-6.15, 11.08, 31.15], [-7.31, 7.34, 31.0], [-7.78, 9.53, 30.23], [-8.22, 11.44, 43.35], [-8.55, 13.62, 42.51], [-9.78, 9.88, 42.4], [-10.13, 12.03, 41.53], [-6.82, 12.84, 40.69], [-9.03, 13.13, 39.63], [-9.39, 10.27, 39.55], [-7.42, 14.74, 38.66], [-8.22, 11.43, 37.78], [-8.52, 13.62, 36.81], [-5.66, 13.98, 36.74], [-10.14, 12.0, 35.77], [-6.76, 12.87, 34.89], [-8.97, 13.16, 34.02], [-9.31, 10.3, 33.92], [-7.39, 14.77, 32.91], [-8.31, 11.45, 31.99], [-8.61, 13.58, 31.11], [-5.77, 14.1, 31.06], [-10.18, 12.08, 30.0], [-10.73, 13.94, 43.35], [1.47, 3.6, 42.51], [-12.28, 12.38, 42.4], [-0.11, 2.01, 41.53], [-9.33, 15.34, 40.69], [0.98, 3.11, 39.63], [-11.89, 12.78, 39.55], [2.6, 4.72, 38.66], [-10.73, 13.93, 37.78], [1.5, 3.61, 36.81], [-8.17, 16.49, 36.74], [-0.12, 1.99, 35.77], [-9.27, 15.38, 34.9], [1.04, 3.16, 34.04], [-11.84, 12.82, 33.93], [2.64, 4.75, 32.88], [-10.73, 13.87, 32.01], [1.4, 3.52, 31.21], [-8.14, 16.45, 31.08], [-0.19, 1.93, 30.27]], "relaxed_positions_A": [[-6.26, 8.35, 7.05], [-8.35, 10.43, 8.32], [-8.35, 8.35, 9.79], [-6.26, 10.44, 9.79], [-6.26, 8.35, 11.25], [-8.35, 10.44, 12.46], [-6.26, 8.35, 14.72], [-8.35, 10.44, 15.91], [-8.35, 8.35, 17.36], [-6.26, 10.44, 17.36], [-6.26, 8.35, 18.81], [-8.35, 10.44, 20.01], [-6.26, 8.35, 22.27], [-8.43, 10.52, 23.4], [-4.2, 12.53, 24.85], [-6.26, 10.46, 24.85], [-6.25, 8.36, 26.12], [-8.16, 10.29, 27.64], [-6.26, 12.53, 7.05], [-8.35, 14.6, 8.32], [-8.35, 12.53, 9.79], [-10.43, 10.44, 9.79], [-6.26, 12.52, 11.25], [-8.35, 14.61, 12.46], [-6.26, 12.52, 14.72], [-8.35, 14.61, 15.91], [-8.35, 12.52, 17.36], [-10.44, 10.44, 17.36], [-6.26, 12.52, 18.81], [-8.35, 14.61, 20.01], [-6.26, 12.52, 22.27], [-8.38, 14.64, 23.64], [-8.28, 12.46, 24.97], [-10.38, 10.39, 24.97], [-6.2, 12.47, 26.24], [-8.31, 14.57, 27.59], [-2.08, 4.18, 7.05], [-4.18, 6.26, 8.32], [-4.17, 4.18, 9.79], [-2.08, 6.26, 9.79], [-2.09, 4.18, 11.25], [-4.17, 6.26, 12.46], [-2.09, 4.17, 14.72], [-4.17, 6.26, 15.91], [-4.17, 4.17, 17.36], [-2.09, 6.26, 17.36], [-2.09, 4.17, 18.81], [-4.17, 6.26, 20.01], [-2.09, 4.17, 22.27], [-4.09, 6.18, 23.4], [-0.05, 8.41, 24.97], [-2.15, 6.33, 24.97], [-2.22, 4.29, 26.87], [-4.32, 6.46, 27.64], [-2.08, 8.35, 7.05], [-4.18, 10.43, 8.32], [-4.17, 8.35, 9.79], [-6.26, 6.26, 9.79], [-2.09, 8.35, 11.25], [-4.17, 10.44, 12.46], [-2.09, 8.35, 14.72], [-4.17, 10.44, 15.91], [-4.17, 8.35, 17.36], [-6.26, 6.26, 17.36], [-2.09, 8.35, 18.81], [-4.17, 10.44, 20.01], [-2.09, 8.35, 22.27], [-4.17, 10.44, 23.29], [-4.16, 8.35, 24.85], [-2.09, 10.41, 24.85], [-2.14, 8.42, 26.24], [-4.22, 10.39, 27.56], [-10.43, 12.53, 7.05], [-0.0, 2.08, 8.32], [0.0, 0.0, 9.79], [-10.43, 14.61, 9.79], [-10.44, 12.52, 11.25], [0.0, 2.09, 12.46], [-10.44, 12.52, 14.72], [0.0, 2.09, 15.91], [0.0, 0.0, 17.36], [2.09, 2.09, 17.36], [-10.44, 12.52, 18.81], [0.0, 2.09, 20.01], [-10.44, 12.52, 22.27], [-0.0, 2.09, 23.54], [4.11, 4.2, 24.99], [2.06, 2.15, 24.99], [-10.32, 12.41, 26.87], [-0.01, 2.09, 27.74], [2.09, 4.18, 7.05], [-0.0, 6.26, 8.32], [0.0, 4.18, 9.79], [-2.08, 2.09, 9.79], [2.09, 4.18, 11.25], [0.0, 6.26, 12.46], [2.09, 4.17, 14.72], [0.0, 6.26, 15.91], [0.0, 4.17, 17.36], [-2.09, 2.09, 17.36], [2.09, 4.17, 18.81], [0.0, 6.26, 20.01], [2.09, 4.17, 22.27], [0.02, 6.23, 23.64], [0.06, 4.15, 24.99], [2.11, 6.2, 24.98], [2.09, 4.18, 26.3], [-0.04, 6.3, 27.59], [-0.71, 3.93, 43.32], [-1.03, 6.11, 42.48], [-2.26, 2.37, 42.36], [-2.61, 4.52, 41.5], [0.7, 5.33, 40.66], [-1.52, 5.62, 39.6], [-1.87, 2.76, 39.51], [0.09, 7.23, 38.62], [-0.71, 3.92, 37.74], [-1.01, 6.11, 36.78], [1.85, 6.47, 36.71], [-2.62, 4.5, 35.74], [0.74, 5.38, 34.86], [-1.47, 5.67, 34.0], [-1.8, 2.81, 33.91], [0.14, 7.24, 32.86], [-0.79, 3.89, 31.97], [-1.08, 6.02, 31.08], [1.82, 6.48, 31.03], [-2.57, 4.44, 29.94], [-3.21, 6.43, 43.32], [-3.53, 8.62, 42.48], [-4.77, 4.87, 42.36], [-5.12, 7.03, 41.5], [-1.81, 7.83, 40.66], [-4.02, 8.13, 39.6], [-4.38, 5.27, 39.51], [-2.41, 9.73, 38.62], [-3.21, 6.42, 37.74], [-3.51, 8.62, 36.78], [-0.65, 8.98, 36.71], [-5.13, 7.0, 35.74], [-1.76, 7.87, 34.86], [-3.96, 8.2, 34.01], [-4.33, 5.33, 33.9], [-2.35, 9.78, 32.79], [-3.2, 6.28, 31.97], [-3.57, 8.44, 31.17], [-0.55, 8.85, 31.01], [-5.11, 6.86, 30.18], [-5.72, 8.94, 43.32], [-6.04, 11.12, 42.48], [-7.27, 7.38, 42.36], [-7.62, 9.53, 41.5], [-4.31, 10.34, 40.66], [-6.53, 10.63, 39.6], [-6.88, 7.77, 39.51], [-4.92, 12.24, 38.62], [-5.72, 8.93, 37.74], [-6.01, 11.12, 36.78], [-3.16, 11.48, 36.71], [-7.63, 9.5, 35.74], [-4.24, 10.4, 34.84], [-6.44, 10.68, 34.01], [-6.8, 7.83, 33.86], [-4.86, 12.28, 32.79], [-5.71, 8.93, 31.97], [-6.2, 11.07, 31.17], [-7.3, 7.34, 30.99], [-7.78, 9.52, 30.18], [-8.22, 11.44, 43.32], [-8.54, 13.63, 42.48], [-9.78, 9.88, 42.36], [-10.13, 12.04, 41.5], [-6.82, 12.84, 40.66], [-9.03, 13.14, 39.6], [-9.39, 10.28, 39.51], [-7.42, 14.74, 38.62], [-8.22, 11.43, 37.74], [-8.52, 13.63, 36.78], [-5.66, 13.99, 36.71], [-10.14, 12.01, 35.74], [-6.76, 12.87, 34.87], [-8.97, 13.17, 34.0], [-9.31, 10.3, 33.9], [-7.39, 14.77, 32.87], [-8.35, 11.44, 31.97], [-8.62, 13.56, 31.08], [-5.78, 14.08, 31.01], [-10.19, 12.06, 29.93], [-10.72, 13.95, 43.32], [1.48, 3.61, 42.48], [-12.28, 12.39, 42.36], [-0.11, 2.02, 41.5], [-9.32, 15.35, 40.66], [0.99, 3.12, 39.6], [-11.89, 12.78, 39.51], [2.6, 4.73, 38.62], [-10.73, 13.93, 37.74], [1.5, 3.61, 36.78], [-8.17, 16.49, 36.71], [-0.12, 1.99, 35.74], [-9.26, 15.38, 34.86], [1.06, 3.18, 34.02], [-11.83, 12.84, 33.91], [2.64, 4.76, 32.83], [-10.74, 13.85, 31.97], [1.37, 3.48, 31.19], [-8.15, 16.45, 31.03], [-0.19, 1.91, 30.21]], "largest_force_eV_per_A": 0.076}, "notes_on_the_results": {"warnings": ["The comparison with measurements had no search of the whole zone, and took every spin–orbit shift from r²SCAN, so it doesn't test how the edges of PbBrF are found here."]}, "run_times": ["structure search with the learned potential PET-MAD and D3 (208 atoms): 475 s on 16 vCPUs (AMD EPYC).", "r²SCAN+rVV10 potentials and edges of a bulk crystal in our DFT code (6 atoms): 6 s on 16 vCPUs (AMD EPYC).", "HSE06 band edges of a bulk crystal in our DFT code (6 atoms): 7 s on 16 vCPUs (AMD EPYC).", "r²SCAN+rVV10 relaxation of a slab in our DFT code, 3 runs (100 to 208 atoms): 166 to 1,223 s each on 16 vCPUs (AMD EPYC, Intel Xeon).", "r²SCAN+rVV10 single point of a slab in our DFT code (208 atoms): 279 s on 60 vCPUs (AMD EPYC).", "r²SCAN+rVV10 single point of a slab in our DFT code, 2 runs (100 to 108 atoms): 95 to 148 s each on 16 vCPUs (Intel Xeon).", "HSE06 band edges of PbBrF, at listed points and over the zone, in our DFT code (6 atoms): 11 s on 16 vCPUs (AMD EPYC).", "HSE06 band edges of PbBrF over the zone, without and with spin–orbit coupling, each started from r²SCAN, in our DFT code (6 atoms): 114 s on 16 vCPUs (Intel Xeon)."]}